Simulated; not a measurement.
{"title": "Ordered monolayers of R–SH (R = ethyl) on bare W(110)", "method": "Plane-wave PAW DFT in VASP 6.6.1, at 0 K with no vibrations. rev-vdW-DF2 relaxed the structures, and r²SCAN+rVV10, optB88-vdW and BEEF-vdW are single points on those. The three vdW-DFs use VASP's recommended PAW datasets at 500 eV, and r²SCAN+rVV10 harder ones at 600 eV. The single points have real-space projectors, a dipole correction and on a metal a finer mesh of k-points than the relaxations. Smearing is Gaussian, of 0.15 eV on a metal and otherwise 0.03, and energies are extrapolated to none. At each density, rigid molecules with extended chains were packed from random starts, the learned potential PET-MAD-S with D3 relaxed and varied the best of those, and DFT relaxed the lowest few. The free molecule is the lowest of up to four conformers, with its chain extended.", "known_errors": "This kind of calculation missed our marks against measured monolayers, each of which was compared at its measured density, or else at the one with the lowest energy per molecule. For 33 layers the change of work function was off by 0.5 to 0.6 eV (69 to 87%, by the functional), mostly too negative, which is about as poor as guessing one value. Only 8 of those were measured from a clean face, and there rev-vdW-DF2 was off by 0.4 eV (56%). The tilts of 22 were off by 23° (109%), mostly too large. The thicknesses of 13 were off by 18%, and the densities of 18 by 19%, both mostly too small. The energies are unchecked. A second, harder search of 55 random layers found a packing over 0.1 eV lower for 3 of them, by up to 0.3 eV (16%). It moved their changes of work function, which depend strongly on the packing, by about 0.14 eV (12%) on average, and by up to 1.6 eV. Finer k-points moved 16 layers' energies by at most 0.02 eV (0.3% on average). The layer is a perfect crystal with at most three molecules in its cell, on a flat face. So small a cell can space the heads unevenly, which overstates a layer's crowding. A real layer has disordered chains, domains and pinholes, and may rebuild the face, as thiolates do on Cu, Ag and Au by binding adatoms. The search started from the stated form of the head, with acidic protons free to move, so another form may be lower. No barrier to forming the layer, or to its falling apart, was calculated. The energies leave out the entropy that a gas loses on binding, and any solvent, so they don't by themselves say which density forms. ", "face": {"name": "bare W(110)", "made": "The slab was cut from the bulk crystal, with 4 atomic layers. The lowest 2 are held at the bulk's places. It keeps the lattice constants of r²SCAN+rVV10, and was relaxed again in each layer's own cell."}, "molecule": {"formula": "C₂H₆S", "smiles": "SCC", "R": "ethyl"}, "equation": "R–SH → RS* + ½ H₂", "notation": "* marks what is on the face, and a negative energy is downhill from the clean face and the gas. A tilt is from the face's normal, and the thickness runs from the clean face's highest atom to each molecule's highest, both other than H, and is averaged over the cell's molecules. The change of work function is that of the vacuum level over the face, against that under the slab.", "layers": [{"molecules_per_nm²": 4.72, "area_per_molecule_Å²": 21.2, "molecules_in_the_cell": 1, "k_points": "9×10", "energy_of_the_equation_per_molecule_eV": {"rev-vdW-DF2": -2.51, "r²SCAN+rVV10": -2.68, "optB88-vdW": -2.47, "BEEF-vdW": -2.15}, "energy_per_area_in_rev-vdW-DF2_eV_per_nm²": -11.8, "change_of_work_function_eV": {"rev-vdW-DF2": -2.11, "r²SCAN+rVV10": -2.25, "optB88-vdW": -2.07, "BEEF-vdW": -1.97}, "work_function_of_the_clean_slab_eV": {"rev-vdW-DF2": 5.1, "r²SCAN+rVV10": 5.02, "optB88-vdW": 5.07, "BEEF-vdW": 5.07}, "thickness_Å": 3.8, "each_molecule's_bonds_to_the_face_Å": ["S–W 2.46, S–W 2.48, S–W 2.53"], "packings_relaxed_with_the_potential": 51, "DFT's_other_packings_above_it_eV_per_molecule": [0.01, 0.02]}, {"molecules_per_nm²": 4.04, "area_per_molecule_Å²": 24.7, "molecules_in_the_cell": 2, "k_points": "5×8", "energy_of_the_equation_per_molecule_eV": {"rev-vdW-DF2": -2.51, "r²SCAN+rVV10": -2.7, "optB88-vdW": -2.47, "BEEF-vdW": -2.17}, "energy_per_area_in_rev-vdW-DF2_eV_per_nm²": -10.2, "change_of_work_function_eV": {"rev-vdW-DF2": -2.08, "r²SCAN+rVV10": -2.22, "optB88-vdW": -2.04, "BEEF-vdW": -1.93}, "work_function_of_the_clean_slab_eV": {"rev-vdW-DF2": 5.1, "r²SCAN+rVV10": 5.02, "optB88-vdW": 5.07, "BEEF-vdW": 5.07}, "thickness_Å": 3.8, "each_molecule's_bonds_to_the_face_Å": ["S–W 2.43, S–W 2.44, S–W 2.50", "S–W 2.46, S–W 2.47, S–W 2.49"], "packings_relaxed_with_the_potential": 66, "DFT's_other_packings_above_it_eV_per_molecule": [0.01, 0.03]}, {"molecules_per_nm²": 3.54, "area_per_molecule_Å²": 28.3, "molecules_in_the_cell": 1, "k_points": "8×8", "energy_of_the_equation_per_molecule_eV": {"rev-vdW-DF2": -2.57, "r²SCAN+rVV10": -2.72, "optB88-vdW": -2.53, "BEEF-vdW": -2.23}, "energy_per_area_in_rev-vdW-DF2_eV_per_nm²": -9.1, "change_of_work_function_eV": {"rev-vdW-DF2": -1.9, "r²SCAN+rVV10": -2.02, "optB88-vdW": -1.86, "BEEF-vdW": -1.76}, "work_function_of_the_clean_slab_eV": {"rev-vdW-DF2": 5.07, "r²SCAN+rVV10": 5.01, "optB88-vdW": 5.05, "BEEF-vdW": 5.06}, "thickness_Å": 3.8, "each_molecule's_bonds_to_the_face_Å": ["S–W 2.45, S–W 2.45, S–W 2.46"], "packings_relaxed_with_the_potential": 55, "DFT's_other_packings_above_it_eV_per_molecule": [0.04, 0.07]}], "between_the_densities": {"molecules_per_nm²_with_the_lowest_energy_per_molecule": {"rev-vdW-DF2": 3.54, "r²SCAN+rVV10": 3.54, "optB88-vdW": 3.54, "BEEF-vdW": 3.54}, "one_density_is_within_0.05_eV_of_the_lowest_in_every_method": true, "energy_of_each_added_molecule_eV": {"from 3.54 to 4.04 per nm²": {"rev-vdW-DF2": -2.1, "r²SCAN+rVV10": -2.5, "optB88-vdW": -2.0, "BEEF-vdW": -1.7}, "from 4.04 to 4.72 per nm²": {"rev-vdW-DF2": -2.5, "r²SCAN+rVV10": -2.6, "optB88-vdW": -2.5, "BEEF-vdW": -2.0}}, "note": "An added molecule's energy is a small difference between two layers, which magnifies their errors several times."}, "structure_of_one_layer": {"molecules_per_nm²": 4.72, "cell_Å": [[0.913, 5.162, 0.0], [-3.65, 2.581, 0.0], [0.0, 0.0, 30.0]], "atoms_Å": ["W -2.74 3.87 1.00 held", "W -1.83 5.16 3.24 held", "W -1.82 1.29 5.47", "W -0.90 2.57 7.69", "W 0.00 3.87 1.00 held", "W 0.00 0.00 3.24 held", "W -2.74 3.87 5.49", "W -1.81 5.16 7.68", "W -1.83 1.29 1.00 held", "W -0.91 2.58 3.24 held", "W 0.00 3.86 5.48", "W -3.65 2.56 7.68", "S 0.54 1.57 9.50", "C -0.20 2.16 11.15", "C -1.44 1.37 11.50", "H 0.61 2.03 11.88", "H -0.39 3.23 10.99", "H -2.21 1.47 10.72", "H -1.86 1.72 12.46", "H -1.21 0.29 11.61"]}, "run_times": ["rev-vdW-DF2 relaxation of a molecule in VASP, with the learned potential PET-MAD-S choosing the steps, 3 runs (2 to 9 atoms): 160 to 535 s each on 8 vCPUs (AMD EPYC, Intel Xeon).", "single points of a molecule in VASP, in rev-vdW-DF2, optB88-vdW, BEEF-vdW, 2 runs (2 to 9 atoms): 206 to 409 s each on 8 vCPUs (AMD EPYC).", "single points of a molecule in VASP, in r²SCAN+rVV10, 2 runs (2 to 9 atoms): 183 to 461 s each on 8 vCPUs (AMD EPYC).", "search over packings with the learned potential PET-MAD-S and D3, 2 runs (20 to 24 atoms): 104 to 126 s each on 16 vCPUs (AMD EPYC).", "rev-vdW-DF2 relaxation in VASP, with the learned potential PET-MAD-S choosing the steps, 18 runs (12 to 44 atoms): 389 to 5,734 s each on 16 vCPUs (AMD EPYC, Intel Xeon).", "single points in VASP, in rev-vdW-DF2, optB88-vdW, BEEF-vdW, 12 runs (12 to 44 atoms): 849 to 5,678 s each on 16 vCPUs (AMD EPYC, Intel Xeon).", "single points in VASP, in r²SCAN+rVV10, 6 runs (12 to 44 atoms): 1,758 to 5,904 s each on 32 vCPUs (AMD EPYC, Intel Xeon).", "single points in VASP, in rev-vdW-DF2, with spin, 3 runs (20 to 44 atoms): 479 to 1,559 s each on 16 vCPUs (AMD EPYC).", "search over packings with the learned potential PET-MAD-S and D3 (44 atoms): 368 s on 32 vCPUs (AMD EPYC)."]}